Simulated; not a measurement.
{"film": "amorphous In–Si oxide (In:Si = 14:1)", "defect": "an oxygen vacancy", "series": "Oxygen vacancies in amorphous In–Si oxide (In:Si = 14:1), from site to site", "method": "Plane-wave PAW DFT in our DFT code, at the one k-point (¼, ¼, ¼) and at the film's own fixed lattice. r²SCAN found the structures, with the middle of a smooth cutoff at 330 eV in the searches and then at 540 eV. HSE06, DD-PBE0 and HISS are single points at those structures, at 510 eV. DD-PBE0 has 1/ε∞ = 0.252 of exact exchange, by the film's calculated ε∞, and HISS is a double range-separated hybrid. An even number of electrons was relaxed without spin, and then tested for a lower magnetic state in r²SCAN, but in the hybrids only at saddles with a narrow gap. \"HSE06, relaxed\" is no single point, but has each structure converged again in HSE06. At each charge DFT relaxed starting structures about the site, and for a full shell that stayed there a learned potential proposed more. The lowest form at the site was taken, which needn't be the lowest in the cell. Where hops were searched, it then settled, step by step, into any lower minimum that it reaches with its electrons kept, either over less than 0.2 eV or, if that minimum is no hop away, by a way no higher than its lowest hop. Values are for the settled form unless they say otherwise. A vacancy lies at that O site of the perfect film which is left over when all O are matched to those by the least movement, so it can move while trapped electrons stay on some of the same metals. An ionised one often settles at another site, and its main level then includes that move. Annealing, which wasn't done, would let an ionised one find lower sites and the glass close up further about it, and so raise its levels. Where no other start held two electrons, some moved metals or an O by 1 to 3 Å to make room for them, and how fast such a form arises is unknown. A hop moves an O or H by over 1.5 Å to another site, or changes what an H is bonded to. It keeps any trapped electrons at every minimum and saddle on its way, and in r²SCAN has a barrier back of at least 0.15 eV. Its barrier is r²SCAN's highest saddle over the start, with no zero-point energy or correction for images. Where it has several, those within 0.1 eV of that one were tested too, and some lower ones, as where its prefactor is large. Its rate adds the waiting time over any of them that lengthens the wait by a quarter or more in some method. An untested one may still be the slowest. A rate is along that one way, and counts no time in any minimum but the start. A hop's end may fall further. A single hop may be undone, so these aren't the activation energies of diffusion. Climbing-image nudged elastic bands (NEBs) ran towards the likeliest neighbouring minima. A saddle was sought at each hump, and any that converged was relaxed down both sides, until saddles, or NEBs with no hump, joined the two ends, or a few rounds had run. The lowest hops found are given, with each sort of end in turn. Rates are from harmonic transition-state theory with quantum modes and no thermal expansion, times Skodje and Truhlar's tunnelling factor for a parabolic barrier. A prefactor is one saddle's rate divided by exp(−barrier/kT), so it includes the zero-point energy, which the barrier leaves out. Every method's rate has r²SCAN's prefactor, in which any other mode within 15 cm⁻¹ of zero counts as 15. The modes are the whole cell's, at the lower cutoff. Structures and charges are r²SCAN's. A metal counts as bonded to O and to H within 2.65 and 2.45 Å for In and 2.15 and 1.95 Å for Si. A bond to O is broken or made if it passes that by 0.15 Å on both sides. Coordinates are in Å from the O, the vacant site, the H or the middle of two H.", "film's_making": "The film is modelled by 6 cubic and periodic cells of 152 atoms, with no surface and no hydrogen of their own. They're fully oxidised (In at +3, Si at +4), so no cation dopes them, and they have no carriers. A learned potential cooled each from a melt, at 30 K/ps from 1,900 to 700 K, at no pressure. Its cations began mixed at random, and cells so small can't show whether they would separate. 1 more of this film's cells was dropped for beginning to crystallise. r²SCAN relaxed the cells to zero pressure, though a cube keeps a shear stress, mostly of 1 to 2 GPa, and aged them: it put a vacancy (neutral, and +2) or a proton at each O, or a hydride beside each metal atom, relaxed, undid that and relaxed again, and kept forms that were over 0.04 eV lower with no O–O or metal–metal bond. A wider search can still find lower ones. A sputtered or ALD film isn't made so, and its structure may differ.", "known_errors": "A random sample of defects was repeated, across some tens of amorphous oxides of In or Sn with various other cations. At the same structures, 55 r²SCAN barriers differed in VASP by 0.04 eV (root mean square; 5% of their mean). Against the RPA at the same structures, 227 barriers differed by 14% of their mean in r²SCAN, 8% in HSE06, 7% in DD-PBE0 and 18% in HISS (root mean squares). On average r²SCAN's were 7% lower, and HISS's 7% higher. The following tests are of the same methods in amorphous In–Ga–Zn oxides, and not in this film. At 34 sites r²SCAN's search was repeated with twice the effort and another seed. Of their 50 lowest barriers, 37 stayed within 0.05 eV. The rest moved by a median of 24%, and three several-fold, mostly as the defect began in another form. At the full cutoff and with opposite finite differences, 12 hops' r²SCAN prefactors moved by 0.08 of a decade (root mean square; 20%), but the harmonic approximation itself wasn't tested. Converged again in cells eight times as large, in r²SCAN at the lower cutoff, 61 barriers moved by 0.10 eV (root mean square; 12% of their mean), and most where the defect rearranges the film widely. Nine more had saddles whose filled level lay over r²SCAN's conduction edge or within 0.3 eV of it, and at least four of those ionised. Even with their electrons kept at the defect, the nine fell by 25% on average (17% in HSE06 at those structures), and two by over 75%. ", "lab_check": "Nothing that this method gives for defects in this film has been checked against measurements. Against six measured amorphous oxides with Sn or Mg, HSE06's gaps were on average 31% too narrow, and HISS's and DD-PBE0's 12 and 15% off (root mean squares). What follows is of the same method in oxides of In, Ga and Zn alone. We found no measured barrier or rate that is known to be this defect's, so these values are unchecked. Models of films' anneals and transistors' drift that were built on like calculations have missed their tests against measurements.", "cell": {"atoms": "In56 Si4 O92", "side_Å": 12.56, "film's_density_g/cm³": 6.66}, "site": "cell 1, site 102 (In4), an O that was chosen at random, apart from its cell's others, but its defect then led to a lower form of the cell, in which it needn't be a typical one", "charges": [{"charge": "+2", "start": {"vacant_O_site_in_the_perfect_film": {"its_metals_(and_how_many_O_each_has)": "In at 2.10 Å (5 O), In at 2.14 Å (6 O), In at 2.16 Å (6 O), In at 2.45 Å (6 O)", "Bader_charge_e": -1.27, "electron's_potential_energy_over_the_mean_at_O_eV": -0.07}}, "search": "11 relaxations at neighbouring places, 21 NEBs and 16 saddles", "hops": [{"hop": "the vacancy moves", "saddles_on_the_way": 1, "film's_change": {"furthest_move": "O by 2.40 Å", "move_over_0.5_Å": "8 O and 1 In", "bonds_broken": "11 In–O", "bonds_made": "5 In–O"}, "saddle": {"its_unstable_mode_moves_most": "O", "moving_O's_metals": "Si at 1.58 Å (4 O), In at 2.09 Å (5 O)", "atoms_within_3.5_Å_of_the_moving_O_xyz": "O 0.00 0.00 0.00; Si -1.23 -0.49 0.85; In 1.91 0.84 0.12; O -2.52 -0.67 -0.17; O -1.58 0.58 2.07; O -0.89 -1.84 1.72; O 1.87 0.59 -1.96; O 2.46 -0.78 1.19; O 0.97 2.68 0.04; In -0.13 2.28 -1.79; O -0.50 -2.27 -1.81; O -0.77 0.56 -2.81; In -0.43 2.47 1.63; O -1.76 2.45 -0.15; In 1.07 -2.49 1.50; In 0.94 -1.01 -2.82; O 0.99 1.30 2.99; In -2.16 -1.05 -2.50", "imaginary_wavenumber_cm⁻¹": 30}, "end": {"metals_about_the_emptied_site": "In3"}, "end_over_the_start_eV": {"r²SCAN": 0.37, "HSE06": 0.22, "DD-PBE0": 0.22, "HISS": 0.05, "HSE06, relaxed": 0.2}, "barrier_eV": {"r²SCAN": 0.58, "HSE06": 0.42, "DD-PBE0": 0.42, "HISS": 0.27, "HSE06, relaxed": 0.43}, "barrier's_range_across_methods": {"eV": 0.31, "percent_of_their_mean": 72}, "zero-point_change_eV": 0.05, "rates": {"100 °C": {"prefactor_THz": 0.3, "log10_of_the_rate_per_second": {"r²SCAN": 3.7, "HSE06": 5.8, "DD-PBE0": 5.8, "HISS": 7.8, "HSE06, relaxed": 5.7}, "range_in_decades": 4.1}, "250 °C": {"prefactor_THz": 0.39, "log10_of_the_rate_per_second": {"r²SCAN": 6.0, "HSE06": 7.5, "DD-PBE0": 7.5, "HISS": 9.0, "HSE06, relaxed": 7.5}, "range_in_decades": 2.9}, "400 °C": {"prefactor_THz": 0.44, "log10_of_the_rate_per_second": {"r²SCAN": 7.3, "HSE06": 8.5, "DD-PBE0": 8.5, "HISS": 9.6, "HSE06, relaxed": 8.5}, "range_in_decades": 2.3}}}, {"hop": "the vacancy moves", "saddles_on_the_way": 2, "film's_change": {"furthest_move": "O by 3.04 Å", "move_over_0.5_Å": "8 O and 1 In", "bonds_broken": "10 In–O", "bonds_made": "7 In–O"}, "saddle": {"its_unstable_mode_moves_most": "O", "moving_O's_metals": "In at 2.06 Å (5 O), In at 2.10 Å (5 O)", "atoms_within_3.5_Å_of_the_moving_O_xyz": "O 0.00 0.00 0.00; In -1.09 1.15 -1.32; In 1.69 0.39 1.18; O 0.62 -1.18 2.23; In -1.23 -0.29 2.42; O -2.73 -0.15 -0.69; In 0.11 -2.76 0.75; O -1.79 1.74 1.52; O 2.58 1.33 -0.51; O -1.93 -2.00 1.21; O -0.21 2.97 -0.76; O 0.48 -2.96 -1.32; In -0.07 3.07 1.32; Si -2.96 -1.65 -0.04; O 1.19 2.02 2.47", "imaginary_wavenumber_cm⁻¹": 80}, "end": {"metals_about_the_emptied_site": "In3"}, "end_over_the_start_eV": {"r²SCAN": 1.06, "HSE06": 1.0, "DD-PBE0": 1.0, "HISS": 0.88, "HSE06, relaxed": 1.02}, "barrier_eV": {"r²SCAN": 1.45, "HSE06": 1.43, "DD-PBE0": 1.43, "HISS": 1.43, "HSE06, relaxed": 1.43}, "barrier's_range_across_methods": {"eV": 0.02, "percent_of_their_mean": 1}, "zero-point_change_eV": 0.0, "rates": {"100 °C": {"prefactor_THz": 3.1, "log10_of_the_rate_per_second": {"r²SCAN": -7.1, "HSE06": -6.8, "DD-PBE0": -6.8, "HISS": -6.8, "HSE06, relaxed": -6.9}, "range_in_decades": 0.3}, "250 °C": {"prefactor_THz": 3.3, "log10_of_the_rate_per_second": {"r²SCAN": -1.5, "HSE06": -1.3, "DD-PBE0": -1.3, "HISS": -1.3, "HSE06, relaxed": -1.3}, "range_in_decades": 0.2}, "400 °C": {"prefactor_THz": 3.4, "log10_of_the_rate_per_second": {"r²SCAN": 1.7, "HSE06": 1.8, "DD-PBE0": 1.8, "HISS": 1.8, "HSE06, relaxed": 1.8}, "range_in_decades": 0.2}}}, {"hop": "the vacancy moves", "saddles_on_the_way": 2, "at_the_highest": "a rearrangement on the way", "film's_change": {"furthest_move": "O by 2.16 Å", "move_over_0.5_Å": "5 O", "bonds_broken": "9 In–O", "bonds_made": "4 In–O and 1 Si–O"}, "saddle": {"its_unstable_mode_moves_most": "O", "moving_O's_metals": "In at 2.05 Å (6 O), In at 2.07 Å (6 O), Si at 2.08 Å (5 O)", "atoms_within_3.5_Å_of_the_moving_O_xyz": "O 0.00 0.00 0.00; In 0.37 2.00 0.18; In 0.41 -1.62 -1.23; Si 1.42 -0.77 1.31; O 2.13 0.73 1.09; O 0.15 -1.05 2.30; O -1.27 -2.33 -0.12; O 1.80 -2.05 0.34; In -2.81 -0.76 -0.08; O 0.38 2.00 -2.14; O 2.28 -0.74 -2.05; O -2.62 0.46 1.74; O -1.48 2.90 -0.21; In -1.06 0.38 3.19; In -1.82 1.89 -2.18; O 0.08 2.43 2.43", "imaginary_wavenumber_cm⁻¹": 179}, "end": {"metals_about_the_emptied_site": "In4"}, "end_over_the_start_eV": {"r²SCAN": 1.1, "HSE06": 0.89, "DD-PBE0": 0.9, "HISS": 0.79, "HSE06, relaxed": 0.88}, "barrier_eV": {"r²SCAN": 1.49, "HSE06": 1.38, "DD-PBE0": 1.39, "HISS": 1.41, "HSE06, relaxed": 1.38}, "barrier's_range_across_methods": {"eV": 0.11, "percent_of_their_mean": 8}, "zero-point_change_eV": -0.02, "rates": {"100 °C": {"prefactor_THz": 77.0, "log10_of_the_rate_per_second": {"r²SCAN": -6.2, "HSE06": -4.8, "DD-PBE0": -4.9, "HISS": -5.1, "HSE06, relaxed": -4.7}, "range_in_decades": 1.5}, "250 °C": {"prefactor_THz": 76.0, "log10_of_the_rate_per_second": {"r²SCAN": -0.4, "HSE06": 0.6, "DD-PBE0": 0.5, "HISS": 0.3, "HSE06, relaxed": 0.6}, "range_in_decades": 1.1}, "400 °C": {"prefactor_THz": 76.0, "log10_of_the_rate_per_second": {"r²SCAN": 2.8, "HSE06": 3.5, "DD-PBE0": 3.5, "HISS": 3.4, "HSE06, relaxed": 3.6}, "range_in_decades": 0.8}}}]}, {"charge": "0", "start": {"vacant_O_site_in_the_perfect_film": {"its_metals_(and_how_many_O_each_has)": "In at 2.10 Å (5 O), In at 2.14 Å (6 O), In at 2.16 Å (6 O), In at 2.45 Å (6 O)", "Bader_charge_e": -1.27, "electron's_potential_energy_over_the_mean_at_O_eV": -0.07}, "trapped_electrons": {"of_the_highest_filled_level": "In with 4 O has 16% (and gains 0.48 e), In with 5 O has 9% (and gains 0.28 e)", "closest_of_those_metals": "In–In at 2.96 Å, against 3.04 in the perfect film"}}, "search": "12 relaxations at neighbouring places, 11 NEBs and 12 saddles", "ionising": "It can give electrons to the conduction band. In r²SCAN the lowest such way found has its top 0.00 eV over the start. That is only an upper bound, and has no rate, since the band lies well over its true edge at this k-point.", "hops": "None with a converged saddle and its electrons trapped all the way was found within about 3.5 eV, which doesn't show that there is none.", "notes": ["The search went on past any minimum in which its electrons stayed on the same two metals, or in the same lone pair of a Sn, Sb or Ge, and counted that as its own site."]}], "note_on_the_runs": "A run of rough relaxations has up to four, with the time of all and the steps of the longest.", "run_times": ["rough r²SCAN relaxations of a search, in our DFT code, 13 runs (151 atoms): 55 to 1,937 s each on 4 vCPUs (AMD EPYC, AMD EPYC 9755, Intel Xeon).", "rough r²SCAN bands, with their saddles and descents, in our DFT code, 85 runs (151 atoms): 128 to 10,635 s each on 4 vCPUs (AMD EPYC, AMD EPYC 9755, Intel Xeon).", "r²SCAN saddle search and single point, in our DFT code, 3 runs (151 atoms): 232 to 328 s each on 8 vCPUs (AMD EPYC, AMD EPYC 9755, Intel Xeon 6975P-C).", "single points in HSE06, DD-PBE0, HISS, with the search for lower states, in our DFT code, 6 runs (151 atoms): 34 to 54 s each on one H100.", "HSE06 saddle search and single point, in our DFT code, 3 runs (151 atoms): 29 to 65 s each on one H100.", "r²SCAN relaxation and single point, in our DFT code, 4 runs (151 atoms): 173 to 292 s each on 8 vCPUs (AMD EPYC, AMD EPYC 9755).", "HSE06 relaxation and single point, in our DFT code, 3 runs (151 atoms): 22 to 26 s each on one H100.", "the whole cell's rough r²SCAN force constants, by finite differences, in our DFT code, 5 runs (151 atoms): 126 to 170 s each on one H100.", "single points in r²SCAN, HSE06, DD-PBE0, HISS, with the search for lower states, in our DFT code, 2 runs (151 atoms): 36 to 49 s each on one H100."]}